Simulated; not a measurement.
{"material": "Pm-3m VTc(110) on Pm-3m LaAlO₃(110)", "family": "metals on semiconductors and insulators", "design": {"substrate": "LaAlO3 Pm-3m", "film": "VTc", "fit": 1}, "method": "One abrupt interface between two stoichiometric slabs in vacuum, at 0 K, with the film strained to the substrate. Indices are on the axes of each space group's standard setting. Each crystal was relaxed beforehand in r²SCAN+rVV10 in VASP. The learned potential PET-MAD ranked its faces and endings, and with D3 chose the arrangement, and but for magnetic metals and some other magnets set the film's thinning and inner displacements and each slab's far face, which DFT holds as they are. r²SCAN+rVV10 in our DFT code (PAW, 480 eV, dipole correction) relaxed up to 6 Å on each side of the interface, and the same atoms of each slab alone, for up to three pairs of endings. The values are those of the pair with the highest work of separation less the cost of its two cuts, which is the potential's less what the bare slabs gain in DFT. Band edges are those of the unstrained bulk crystals in HSE06, plus any spin–orbit shift from r²SCAN in VASP, lined up by the atoms' potentials in each slab's middle, and followed to the interface along any field there.", "check_against_measurements": {"summary": "The barriers were compared with published measurements on 249 pairs, whatever face was measured and with a pair's two barriers related by its measured gap, and were 0.45 eV off for electrons and 0.53 for holes (root mean square), with the largest misses on wide gaps. Their differences between two substrates under one metal beat predicting none, though for electrons only narrowly without the gaps of over 5 eV, but those between two metals on one substrate didn't: they were 0.44 eV off against 0.38, though 70% of those measured at 0.2 eV or more had the right sign. The works were compared with those of 62 pairs, mostly from liquid drops on ceramics or glass and then raised by 28% (the median by which the solid metals' calculated surface energies exceed their liquids' measured surface tensions), and were 0.76 J/m² too high on average, most of all on nitrides, SiC and diamond, and their differences were worse than predicting none (1.04 against 0.54 J/m²). The dipole is unchecked. Where two metals' barriers were calculated to differ by 0.65 eV or more, the measured difference was typically a third of that, so a ranking of metals is the calculation's, and may not hold in real contacts. The 25 electron barriers that were calculated at 0.6 eV or less, with 1.5 eV or more for holes, were 0.5 eV too low on average. About a fifth of the library was added after this comparison: most of its magnets, ordered alloys and semimetals, every crystal of over 24 atoms, and those with Pr, Nd or a noble gas. Eleven electron barriers with those metals, seven of them Cr's, were then 0.77 eV off, or 0.43 without Cr on BN, which was 2.2 eV too low. Three more were stopped unfinished.", "properties": {"electron barrier": {"bar": "missed, with an error in a change of substrate of 0.63 eV, against a bar of 0.40 and 1.31 for predicting no change", "least_change_taken_as_resolved": "0.65 eV"}, "hole barrier": {"bar": "missed, with an error in a change of substrate of 0.80 eV, against a bar of 0.40 and 1.71 for predicting no change", "least_change_taken_as_resolved": "0.8 eV"}}, "failed": {"a barrier's change between two metals on one substrate": "an error of 0.44 eV, against a bar of 0.40 and 0.38 for predicting no change", "work of separation": "an error in a change of 1.04 J/m², against a bar of 0.45 and 0.54 for predicting no change"}}, "known_limit": "Against measurements of liquid metals on crystals with a gap, this method's works of separation did worse than predicting no change. They are those of ideal, clean faces, and can be many times the measured ones, above all on diamond, SiC and nitrides.", "warnings": ["Nothing tests how far the two crystals would react in time, or whether this interface could be grown. Other faces, endings or oxygen contents can give very different values."], "caution": "Some of these results are doubtful; see the notes after them.", "substrate": {"formula": "LaAlO3", "space_group": "Pm-3m", "lattice_lengths_A": [3.775, 3.775, 3.775], "face": "(110)", "cells_in_the_ending": 1, "outer_planes_before_relaxing": "O, LaAlO at 1.3 Å, O₂ at 2.7 Å (the cut goes through a plane of O₂, and leaves it partly filled, with O)", "on_the_relaxed_bare_face": "each element's outermost atom lies at a depth of 0.0 Å for O, 0.9 Å for La and 1.1 Å for Al", "hse06_gap_eV": 4.87, "r2scan_rvv10_gap_without_spin_orbit_coupling_eV": 4.0, "spin_orbit_coupling_included": true, "bare_ionisation_energy_eV": 7.39, "bare_electron_affinity_eV": 2.52}, "film": {"formula": "VTc", "space_group": "Pm-3m", "lattice_lengths_A": [3.003, 3.003, 3.003], "face": "(110)", "cells_in_the_ending": 1, "outer_planes_before_relaxing": "VTc, VTc at 2.1 Å", "on_the_relaxed_bare_face": "each element's outermost atom lies at a depth of 0.0 Å for Tc and 0.0 Å for V", "note": "The lattice lengths are the unstrained crystal's, and the bare levels the strained film's.", "bare_work_function_eV": 4.68}, "fit": "3 cells of VTc(110) on 2 of LaAlO₃(110), with [1-11] along [1-10], in 40.3 Å² and 106 atoms; the film is strained by +2.6% and +2.6% in the plane and −2.0% along its normal", "values": {"electron_barrier_eV": 0.98, "hole_barrier_eV": 3.89, "work_of_separation_J_per_m2": 2.17, "shortest_distance_across_A": 1.91, "interface_dipole_eV": 1.17}, "standard_errors": {}, "definitions": {"electron_barrier_eV": "The substrate's conduction edge less the Fermi level.", "hole_barrier_eV": "The Fermi level less the substrate's valence edge.", "work_of_separation_J_per_m2": "The energy to part the interface into two relaxed slabs, with the film still strained.", "shortest_distance_across_A": "The shortest distance between an atom of the substrate and one of the film.", "interface_dipole_eV": "How far joining raises the film's levels against the substrate's, from where a common vacuum level puts them."}, "search": ["the learned potential PET-MAD, with D3's dispersion, relaxed 32 placings, and has a work of separation of 2.26 J/m² for this one", "LaAlO₃ ends, before relaxing and in one cell of its face, in O, LaAlO at 1.3 Å, O₂ at 2.7 Å (the cut goes through a plane of O₂, and leaves it partly filled, with O)", "VTc ends, before relaxing and in one cell of its face, in VTc, VTc at 2.1 Å"], "other_endings": [], "bonding": "shortest distance across 1.91 Å (V–O, the film's atom first); contacts within 1.17 times their covalent radii and 0.7 Å of both atoms' shortest: V–O 5.0 per nm² at 1.91–1.95 Å, Tc–O 5.0 per nm² at 2.27–2.33 Å, Tc–Al 2.5 per nm² at 2.85 Å, Tc–La 2.5 per nm² at 3.12 Å, V–La 2.5 per nm² at 3.30 Å", "structure": {"cell_A": [[0.0, 5.338, 0.0], [-7.55, 0.0, 0.0], [0.0, 0.0, 43.2]], "symbols": "O La Al O O O La Al O O O La Al O O O La Al O O O La Al O O O La Al O O O La Al O O O La Al O O O La Al O O O La Al O O O La Al O O O La Al O O O La Al O O O La Al O O V Tc V Tc V Tc V Tc V Tc V Tc V Tc V Tc V Tc V Tc V Tc V Tc V Tc V Tc V Tc V Tc V Tc V Tc", "substrate_atoms": 70, "positions_from_the_learned_potential_A": [[-1.89, 4.32, 6.61], [-3.77, 5.28, 7.58], [-1.89, 2.82, 7.69], [-3.77, 2.53, 7.52], [-1.89, 1.28, 8.82], [-1.89, 3.9, 9.14], [-3.78, 2.65, 10.32], [-1.89, 0.0, 10.3], [-3.77, 0.02, 10.3], [-1.89, 4.06, 11.71], [-1.89, 1.38, 11.59], [-3.77, 0.0, 12.97], [-1.89, 2.67, 12.97], [-3.77, 2.67, 12.97], [-1.89, 1.33, 14.31], [-1.89, 4.0, 14.31], [-3.77, 2.67, 15.64], [-1.89, 0.0, 15.64], [-3.77, 0.0, 15.64], [-1.89, 4.0, 16.98], [-1.89, 1.33, 16.98], [-3.77, 0.0, 18.31], [-1.89, 2.67, 18.31], [-3.77, 2.67, 18.31], [-1.92, 1.36, 19.7], [-1.89, 4.02, 19.65], [-3.78, 2.68, 20.96], [-1.87, 5.33, 20.98], [-3.78, 5.31, 21.05], [-1.76, 3.94, 22.27], [-1.83, 1.27, 22.44], [-3.73, 0.01, 23.57], [-1.91, 2.69, 23.7], [-3.77, 2.7, 23.47], [-1.93, 4.18, 24.84], [-5.66, 4.32, 6.61], [-7.55, 5.28, 7.58], [-5.66, 2.82, 7.69], [-7.55, 2.53, 7.52], [-5.66, 1.28, 8.82], [-5.66, 3.9, 9.14], [-0.0, 2.65, 10.32], [-5.66, 0.0, 10.3], [-7.55, 0.02, 10.3], [-5.66, 4.06, 11.71], [-5.66, 1.38, 11.59], [0.0, 0.0, 12.97], [-5.66, 2.67, 12.97], [0.0, 2.67, 12.97], [-5.66, 1.33, 14.31], [-5.66, 4.0, 14.31], [0.0, 2.67, 15.64], [-5.66, 0.0, 15.64], [0.0, 0.0, 15.64], [-5.66, 4.0, 16.98], [-5.66, 1.33, 16.98], [0.0, 0.0, 18.31], [-5.66, 2.67, 18.31], [0.0, 2.67, 18.31], [-5.63, 1.36, 19.71], [-5.65, 4.02, 19.65], [-0.01, 2.65, 20.94], [-5.68, 5.32, 20.99], [-7.55, 0.05, 20.93], [-5.8, 3.91, 22.27], [-5.71, 1.26, 22.48], [-7.54, 5.28, 23.59], [-5.63, 2.71, 23.71], [-0.03, 2.52, 23.98], [-5.52, 4.3, 24.81], [-6.82, 3.84, 36.59], [-1.79, 2.96, 36.58], [-0.53, 2.06, 34.63], [-0.53, 4.73, 34.6], [-6.82, 3.84, 32.53], [-1.79, 2.95, 32.53], [-0.52, 2.06, 30.49], [-0.53, 4.73, 30.48], [-6.83, 3.85, 28.38], [-1.76, 2.96, 28.39], [-0.44, 2.0, 26.21], [-0.62, 4.9, 26.47], [-1.78, 0.28, 36.59], [-4.3, 4.73, 36.58], [-3.05, 3.84, 34.63], [-3.05, 1.17, 34.6], [-1.79, 0.29, 32.53], [-4.31, 4.73, 32.53], [-3.05, 3.84, 30.49], [-3.05, 1.18, 30.48], [-1.79, 0.31, 28.39], [-4.31, 4.72, 28.42], [-2.99, 3.72, 26.41], [-3.08, 1.23, 26.45], [-4.3, 2.06, 36.59], [-6.82, 1.18, 36.58], [-5.56, 0.29, 34.63], [-5.56, 2.95, 34.6], [-4.31, 2.06, 32.53], [-6.82, 1.17, 32.53], [-5.57, 0.28, 30.49], [-5.57, 2.96, 30.48], [-4.32, 2.05, 28.4], [-6.82, 1.18, 28.44], [-5.54, 0.26, 26.35], [-5.61, 2.9, 26.45]], "relaxed_positions_A": [[-1.89, 4.32, 6.61], [-3.77, 5.28, 7.58], [-1.89, 2.82, 7.69], [-3.77, 2.53, 7.52], [-1.89, 1.28, 8.82], [-1.89, 3.9, 9.14], [-3.78, 2.65, 10.32], [-1.89, 0.0, 10.3], [-3.77, 0.02, 10.3], [-1.89, 4.06, 11.71], [-1.89, 1.38, 11.59], [-3.77, 0.0, 12.97], [-1.89, 2.67, 12.97], [-3.77, 2.67, 12.97], [-1.89, 1.33, 14.31], [-1.89, 4.0, 14.31], [-3.77, 2.67, 15.64], [-1.89, 0.0, 15.64], [-3.77, 0.0, 15.64], [-1.89, 4.0, 16.98], [-1.89, 1.33, 16.98], [-3.77, 0.0, 18.31], [-1.89, 2.67, 18.31], [-3.77, 2.67, 18.31], [-1.91, 1.36, 19.69], [-1.9, 4.03, 19.63], [-3.77, 2.68, 20.97], [-1.87, 5.33, 20.99], [-3.77, 5.35, 21.01], [-1.84, 3.96, 22.28], [-1.83, 1.26, 22.43], [-3.77, 0.02, 23.61], [-1.89, 2.7, 23.65], [-3.77, 2.64, 23.47], [-1.97, 4.09, 24.98], [-5.66, 4.32, 6.61], [-7.55, 5.28, 7.58], [-5.66, 2.82, 7.69], [-7.55, 2.53, 7.52], [-5.66, 1.28, 8.82], [-5.66, 3.9, 9.14], [-0.0, 2.65, 10.32], [-5.66, 0.0, 10.3], [-7.55, 0.02, 10.3], [-5.66, 4.06, 11.71], [-5.66, 1.38, 11.59], [0.0, 0.0, 12.97], [-5.66, 2.67, 12.97], [0.0, 2.67, 12.97], [-5.66, 1.33, 14.31], [-5.66, 4.0, 14.31], [0.0, 2.67, 15.64], [-5.66, 0.0, 15.64], [0.0, 0.0, 15.64], [-5.66, 4.0, 16.98], [-5.66, 1.33, 16.98], [0.0, 0.0, 18.31], [-5.66, 2.67, 18.31], [0.0, 2.67, 18.31], [-5.65, 1.37, 19.69], [-5.65, 4.04, 19.62], [-0.01, 2.66, 21.0], [-5.68, 5.33, 20.98], [-7.55, 0.02, 20.92], [-5.72, 3.95, 22.25], [-5.71, 1.25, 22.43], [-7.54, 5.31, 23.67], [-5.66, 2.7, 23.63], [-0.01, 2.66, 23.66], [-5.49, 4.08, 24.88], [-6.64, 3.31, 36.72], [-1.61, 2.43, 36.71], [-0.35, 1.54, 34.77], [-0.35, 4.21, 34.73], [-6.65, 3.32, 32.67], [-1.61, 2.42, 32.67], [-0.35, 1.52, 30.62], [-0.36, 4.21, 30.6], [-6.62, 3.35, 28.54], [-1.63, 2.43, 28.54], [-0.26, 1.59, 26.53], [-0.43, 4.31, 26.63], [-1.61, -0.24, 36.72], [-4.12, 4.21, 36.71], [-2.87, 3.32, 34.77], [-2.87, 0.65, 34.73], [-1.61, -0.24, 32.67], [-4.13, 4.2, 32.67], [-2.88, 3.31, 30.59], [-2.89, 0.65, 30.6], [-1.62, -0.25, 28.52], [-4.14, 4.2, 28.47], [-2.8, 3.13, 26.47], [-2.73, 0.72, 26.47], [-4.12, 1.53, 36.72], [-6.64, 0.65, 36.71], [-5.38, -0.24, 34.77], [-5.39, 2.43, 34.73], [-4.13, 1.54, 32.67], [-6.64, 0.65, 32.67], [-5.37, -0.25, 30.61], [-5.39, 2.43, 30.6], [-4.15, 1.52, 28.48], [-6.63, 0.67, 28.55], [-5.48, -0.18, 26.46], [-5.48, 2.35, 26.45]], "largest_force_eV_per_A": 0.037}, "notes_on_the_results": {"warnings": ["LaAlO₃'s bare levels, and so the dipole, are those of its partly filled plane, and may be far from a real surface's. So may the line-up, where the crystals hardly bond."]}, "run_times": ["structure search with the learned potential PET-MAD and D3 (106 atoms): 215 s on 16 vCPUs (AMD EPYC).", "r²SCAN+rVV10 potentials and edges of a bulk crystal in our DFT code (5 atoms): 4 s on 16 vCPUs (AMD EPYC).", "HSE06 band edges of a bulk crystal in our DFT code (5 atoms): 5 s on 16 vCPUs (AMD EPYC).", "r²SCAN+rVV10 relaxation of a slab in our DFT code, 4 runs (36 to 106 atoms): 64 to 1,271 s each on 16 vCPUs (Intel Xeon).", "r²SCAN+rVV10 single point of a slab in our DFT code, 3 runs (36 to 106 atoms): 54 to 321 s each on 16 vCPUs (Intel Xeon)."]}